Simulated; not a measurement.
{"reaction": "NbI5 + SiH2 → Nb(SiH2I)I4", "what": "Insertion in the gas: SiH2 inserts into the Nb–I bond.", "about": "One reaction of two uncharged molecules in the gas. The first is a precursor for atomic layer or chemical vapour deposition, a fragment of one or the product of its earlier exchanges, and the other a co-reactant, etchant, by-product or radical that it may meet. Such reactions run where doses overlap, and are only analogues of those on a surface. The reaction was listed by rule, so the same pair may react faster in another way, and its molecules may never have been made. Each is taken as a monomer, though some, such as BH3 and many of Al's, dimerise. Formulas show which atoms are joined, and no multiple bonds.", "method": {"program": "PySCF 2.15.1, in Gaussian basis sets with density fitting. Elements beyond Kr have scalar-relativistic core potentials, and lighter ones no relativity.", "search": "The learned potential OrbMol-v2 searched each molecule's shapes, conformers and spins. It sought the path from random guesses with the bonds half made, and by drawing the free molecules together, and followed each saddle down on both sides. Isomers of one complex are taken to interconvert freely.", "structures": "The lowest few forms of each molecule and the lowest path's saddles were relaxed in ωB97X-D3(BJ), in def2-TZVP with def2-SVP on C and H. So were that path's intermediates, and the reactants' complex and the deepest one where the potential binds them by over 34 kJ/mol, in one whole spin. That functional also gave the harmonic vibrations (by finite differences), the dipoles, the Mayer bond orders and the Hirshfeld charges, whose free atoms are spherical, spin-restricted Hartree–Fock ones.", "energies": "Single points on those structures in def2-TZVPD, with no counterpoise correction. ωB97M-V is the main method, and each molecule has the spin that is lowest in it. Open shells are unrestricted, and so is a singlet saddle, pair's complex or molecule with a partly filled d shell, where ωB97X-D3(BJ) finds that lower. Those states were tested for stability only in that functional, from which the others start. The d⁰ molecules of Cr, Ru and Os were tested too, unless a doubt says otherwise, but are taken as open shells only where all four functionals prefer that by 8 kJ/mol or more, since exact exchange favours it. Other singlet molecules are restricted and untested. r²SCAN has no exact exchange, and usually puts barriers too low. Spin–orbit coupling is left out, but for the levels of free O, OH and halogen atoms, which are from separate first-order PBE0 runs in our DFT code.", "CCSD(T)": "On restricted Hartree–Fock orbitals with a frozen core, in def2-TZVPP, plus MP2's change on going to def2-QZVPP. It isn't extrapolated to a complete basis. Transition metals' outer s and p shells, and the d shells of Ga to Br and In to I, are correlated in these valence bases with no counterpoise correction, which overbinds their saddles and complexes (by up to 26 kJ/mol, or 39%, in a few tests in MP2).", "thermal_terms": "Ideal gases at 1 bar, of rigid rotors with unscaled harmonic vibrations, each in one conformer. The entropy of modes under about 100 cm⁻¹ is damped by Grimme's formula. All the methods share these terms.", "rates": "Transition-state theory from the free reactants over each saddle, with Eckart's tunnelling. That is in series with their meeting, as hard spheres 5 Å across, and with the products' parting, by detailed balance with such a meeting (or for a single product, with its falling apart at kT/h). They're forward rates, in the limit of high pressure, with any complex in a steady state. An error of 10 kJ/mol changes one eightfold at 300 °C. The shared entropies' error can be tenfold too, and isn't in the spread."}, "known_errors": ["Against measurements on small molecules, ωB97M-V missed three of our five marks. Its reaction enthalpies are off by 7 kJ/mol on average (8%) in 27 cases with no transition metal, which passed, and by 20 (24%) in 14 with one, which missed. Its 16 rates of abstraction are off threefold on average, which passed. Its 12 other rates are off twentyfold, and their changes between like cases by 106%, which missed. The worst are its only two of transition metals: Ti(NMe2)4 with NH3 is ten million times too slow, for no known reason, and Fe(CO)4 with H2, which changes spin, 20,000 times too fast. Its 20 activation energies are off by 7 kJ/mol (42%), which missed. In that order CCSD(T), which lacks that Ti case, is off by 6%, 16%, elevenfold, eightfold and 21%. Four more cases have no calculated rate. Nearly all the rates are of silanes and germanes, and none is of Mo, W, Ru, Rh or Ir, nor of an exchange between centres, a silylation, an addition to an oxo or a transfer of O.", "In 47 random cases with a rate, most of them small, a separate search from other random starts gave one over ten times higher in 1 (2%), by 300,000 times, and over ten times lower in 2.", "DFT refines only the potential's lowest saddle for a stage, unless that fails. "], "molecules": {"NbI5": {"spin": "singlet", "reacting_bonds": ["Nb–I 2.60 Å, order 1.27"], "charges_e": ["Nb +0.46"], "dipole_D": 0.14, "symmetry_number": 6}, "SiH2": {"spin": "singlet", "dipole_D": 0.27, "symmetry_number": 2}, "Nb(SiH2I)I4": {"spin": "singlet", "reacting_bonds": ["Nb–Si 2.55 Å, order 0.91", "Si–I 2.45 Å, order 0.96"], "charges_e": ["Nb +0.37", "Si +0.12"], "dipole_D": 1.41, "symmetry_number": 1}}, "the_parted_bond_in_the_product": "Nb–I 3.03 Å, order 0.50", "reaction_enthalpy_at_298_K_kJ_mol": {"ωB97M-V": -247.2, "PW6B95-D3(BJ)": -255.7, "PBE0-D3(BJ)": -260.4, "r²SCAN-D4": -244.2, "CCSD(T)": -242.6, "range": "17.8 kJ/mol, 7% of their mean size", "signs": "agree"}, "of_which_zero_point_kJ_mol": 17.5, "reaction_entropy_at_298_K_J_mol_K": -165.7, "ωB97M-V_reaction_free_energy_at_1_bar_kJ_mol": {"100 °C": -185.1, "200 °C": -168.3, "300 °C": -151.5, "400 °C": -134.9}, "paths": [{"whole_spin": "singlet", "tries": 64, "path": "The lowest found. A lower one may exist.", "stages": [{"no_barrier": "On the potential the free reactants can fall together into the product with no barrier. ωB97X-D3(BJ) single points at 17 places on that approach, from +8 to -300 kJ/mol over those molecules in their lowest spins, show none over 4 kJ/mol, though one between two of them wouldn't show, and that functional and basis tend to bind more than ωB97M-V does."}], "lowest_complexes_found": [{"what": "the reactants' complex", "enthalpy_over_the_free_reactants_at_298_K_kJ_mol": {"ωB97M-V": -131.0, "PW6B95-D3(BJ)": -150.5, "PBE0-D3(BJ)": -150.5, "r²SCAN-D4": -139.5, "range": "19.5 kJ/mol, 14% of their mean size", "signs": "agree"}, "entropy_at_298_K_J_mol_K": -157.3, "parting": ["Nb–I 2.83 Å, order 0.74"], "forming": ["Nb–Si 3.23 Å, order 0.31", "Si–I 2.59 Å, order 0.77"], "other_bonds_between_the_two": ["Nb–H 1.92 Å, order 0.43"], "charge_on_the_first_reactants_atoms_e": 0.13}]}], "rates": {"no_saddle": "The methods enter only by the reaction's free energy, so their agreement says nothing of the rate's error.", "°C": [100, 200, 300, 400], "log10_rate_constant_cm3_per_molecule_and_s": {"hard spheres": [-9.4, -9.3, -9.3, -9.3]}, "ωB97M-V_log10_chance_per_collision": [0.0, 0.0, 0.0, 0.0], "ωB97M-V_limited_at_300_°C_by": "the reactants' meeting, so this is only a ceiling, and the need to line up can make the real rate far lower"}, "doubts": ["A single product has to lose its energy in collisions, so at a reactor's low pressure the rate can be far lower, or the product may fall apart in another way."], "notes_on_the_results": {"doubts": ["In the product the parted bond is only 0.43 Å longer than it was, so some of it remains, as a bridge or as in a σ complex."]}, "run_times": ["search over shapes, conformers and spins, with the learned potential OrbMol-v2, 3 runs (3 to 9 atoms): 13 to 40 s each on 4 vCPUs (AMD EPYC, Intel Xeon).", "ωB97X-D3(BJ) relaxations and vibrations, and single points in four functionals, in PySCF (6 atoms): 2,190 s on 8 vCPUs (AMD EPYC).", "ωB97X-D3(BJ) relaxations and vibrations, and single points in four functionals, in PySCF (3 atoms): 13 s on 4 vCPUs (AMD EPYC).", "ωB97X-D3(BJ) relaxations and vibrations, and single points in four functionals, in PySCF (9 atoms): 2,928 s on 16 vCPUs (AMD EPYC).", "search for a reaction's path, with the learned potential OrbMol-v2 (9 atoms): 180 s on 16 vCPUs (AMD EPYC).", "ωB97X-D3(BJ) single points along a path, in PySCF (9 atoms): 467 s on 16 vCPUs (AMD EPYC).", "ωB97X-D3(BJ) relaxation of a complex, its vibrations, and single points in four functionals, in PySCF (9 atoms): 1,894 s on 16 vCPUs (AMD EPYC).", "CCSD(T) in a triple-zeta basis, and MP2 in that and a quadruple-zeta one, in PySCF, 2 runs (6 to 9 atoms): 2,899 to 7,998 s each on 32 vCPUs (AMD EPYC).", "CCSD(T) in a triple-zeta basis, and MP2 in that and a quadruple-zeta one, in PySCF (3 atoms): 7 s on 4 vCPUs (AMD EPYC)."]}